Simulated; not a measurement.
{"property": "how strain changes a point defect's energies", "host": "4H-SiC", "formula": "SiC", "defect": "S on a site of C paired with an interstitial O", "symbol": "S_C–O_i", "method": "Plane-wave PAW DFT, in a supercell of 160 sites with one k-point away from Γ, Gaussian smearing of 0.01 eV and no symmetry, at 0 K and without vibrations, dispersion or spin–orbit coupling. Each charge starts from its own lowest site, structure and spin, which a search of many sites, rebonded shapes and random moves had found in r²SCAN and HSE06, without strain and with an older build. HSE06 relaxed the atoms to 0.005 eV/Å without strain, and to 0.01 at each strain of the series. DD-r²SCAN and r²SCAN each moved the atoms again, without strain. Each method has its own lattice and elastic constants, and its cutoff's middle is 510 eV in HSE06, 570 eV in DD-r²SCAN and 570 eV in r²SCAN. DD-r²SCAN is a dielectric-dependent global hybrid on r²SCAN, whose 15.1% of exact exchange is the inverse of r²SCAN's optical permittivity. G₀W₀ gives only the slope of the host's gap, on r²SCAN's orbitals and lattice and among 6×6×2 k-points. Each relaxed cell was searched for lower electronic states. A strained one starts from the unstrained structure and magnetic order, so another form may come lower under strain. Dipoles come from the stress less the perfect supercell's, averaged over the defect's own symmetry.", "known_error": "Against measurements, and as a share of their mean size, HSE06 missed the volumes of 12 dopants in Si, Ge, GaAs and diamond by 20% on average, the pressure shifts of 16 levels in Si, Ge, GaAs and InP by 19%, and the traceless dipoles of 6 defects in Si and diamond by 26%, with every clear sign right. Most of those levels' shifts are largely the band's own. No other host was checked, and so no oxide or nitride.", "definitions": "Strain and stress are positive in tension. The conventional cell's a lies along x and its b in the plane of x and y, and tensors are listed as xx, yy, zz, yz, xz and xy. The elastic dipole is minus the formation energy's slope in the strain, with the atoms' chemical potentials fixed. The relaxation volume is that energy's slope in the pressure, where 1 Å³ is 6.24 meV/GPa. It's the crystal's change of volume at a fixed number of sites. An atom's listed neighbours are only its nearest, and may leave out bonds that are over about a tenth longer. Under biaxial strain the crystal is a film on the named plane with a free face, and under uniaxial stress a bar along the named direction with free sides, both by linear elasticity. Slopes are for the printed orientation under each equivalent plane or direction. The series takes at each sign the one that lowers the energy most, as if the defect could turn. The values hold only for the printed form and its copies under the host's symmetry. Any form on an unlike site or along an unlike bond (basal instead of along c, or the reverse) wasn't strained, though it can lie close in energy and have slopes of the other sign.", "notes": ["By the search it can also take the charge +2, at which it wasn't strained."], "host_crystal": {"space_group": "P6_3mc", "a_b_c_Å": {"HSE06": [3.073, 3.073, 10.056], "DD-r²SCAN": [3.069, 3.069, 10.048], "r²SCAN": [3.078, 3.078, 10.077]}, "volume_per_atom_Å3": {"HSE06": 10.28, "DD-r²SCAN": 10.25, "r²SCAN": 10.33}, "bulk_modulus_GPa": {"HSE06": 232, "DD-r²SCAN": 235, "r²SCAN": 227}, "elastic_constants_in_HSE06_GPa": {"C11": 528, "C12": 115, "C13": 57, "C33": 577, "C44": 171, "C66": 207}, "band_gap_eV": {"HSE06": 3.15, "DD-r²SCAN": 3.51, "r²SCAN": 2.61}, "gap_under_pressure_meV_per_GPa": {"HSE06": 2.3, "DD-r²SCAN": 3.0, "r²SCAN": 2.3, "G₀W₀": 4.4}}, "states": [{"charge": 0, "net_spin_μB": 0, "structure_in_HSE06": {"point_group_within_0.1_Å": "m", "in_words": "One S has 4 Si at 2.07 to 2.26 Å and 1 O at 2.28 Å, and lies 0.30 Å from a site of C, which in the perfect crystal has 4 neighbours at a mean 1.88 Å. One O lies between the sites, with 3 Si at 1.73 to 1.77 Å. The host's other largest moves are Si by 0.38 Å and Si by 0.36 Å.", "nearest_atoms_Å": ["O -0.85 0.49 0.58", "S 0.85 -0.49 -0.58", "Si -1.10 -1.20 0.31", "Si 0.49 1.55 0.31", "Si -2.35 1.35 0.22", "Si 2.48 -1.42 0.30", "Si 0.66 -0.38 -2.68"]}, "Bader_charges_and_volumes_in_HSE06": "S -1.61 e and 18.8 Å³; O -1.73 e and 8.9 Å³; the perfect host's C -2.86 e and 16.3 Å³; the perfect host's Si +2.86 e and 4.3 Å³", "elastic_dipole_eV": {"HSE06": [27.3, 25.0, 24.9, 0.1, -0.2, -2.0], "DD-r²SCAN": [27.9, 25.5, 25.6, 0.1, -0.2, -2.1], "r²SCAN": [27.5, 25.1, 25.1, 0.1, -0.2, -2.0]}, "relaxation_volume_Å3": {"HSE06": 17.7, "DD-r²SCAN": 17.9, "r²SCAN": 18.3}, "slopes_of_the_formation_energy": {"meV_per_%_of_biaxial_strain": {"(0 0 1)": {"HSE06": -473, "DD-r²SCAN": -488, "r²SCAN": -482}}, "meV_per_%_of_strain_under_uniaxial_stress": {"[1 0 0], [0 1 0]": {"HSE06": -201, "DD-r²SCAN": -209, "r²SCAN": -207}, "[1 1 0]": {"HSE06": -160, "DD-r²SCAN": -166, "r²SCAN": -165}}}}], "agreement_of_the_methods": "Each of the defect's volumes and slopes has 3 methods. Of the 4 that aren't close to zero, they agree on every sign, and their range is a median 3% of the largest size. With r²SCAN in a supercell of 320 sites with its own shape and k-point, the relaxation volume of the charge 0 is 18.2 Å³ against 18.3, which differs by 1% of the host's volume per atom. Its dipole's components change by up to 0.4 eV and its principal values by 0.4, of at most 28.7.", "series_in_HSE06": {"hydrostatic_pressure": {"volume_change_%": [-1.5, 0.0, 1.5], "pressure_GPa": [3.6, 0.0, -3.38], "band_gap_eV": [3.153, 3.146, 3.138], "charge_0": {"change_in_formation_energy_meV": [391, 0, -380], "mean_distance_from_S_to_its_4_nearest_Si_Å": [2.167, 2.176, 2.186], "mean_distance_from_O_to_its_3_nearest_Si_Å": [1.74, 1.745, 1.749]}}, "biaxial_strain_on_(0 0 1)": {"strain_%": [-2.0, -1.0, 0.0, 1.0, 2.0], "stress_GPa": [-13.7, -6.58, 0.0, 6.06, 11.62], "volume_change_per_unit_strain": 1.8, "band_gap_eV": [2.986, 3.073, 3.146, 3.145, 3.042], "charge_0": {"change_in_formation_energy_meV": [936, 471, 0, -474, -949], "mean_distance_from_S_to_its_4_nearest_Si_Å": [2.154, 2.165, 2.176, 2.188, 2.2], "mean_distance_from_O_to_its_3_nearest_Si_Å": [1.734, 1.739, 1.745, 1.751, 1.758]}}, "uniaxial_stress_along_[1 0 0]_unless_another_is_named": {"strain_%": [-1.0, 0.0, 1.0], "stress_GPa": [-5.12, 0.0, 4.87], "volume_change_per_unit_strain": 0.71, "band_gap_eV": [3.04, 3.146, 3.069], "charge_0": {"direction": ["[1 1 0]", null, "[1 0 0]"], "change_in_formation_energy_meV": [160, 0, -202], "mean_distance_from_S_to_its_4_nearest_Si_Å": [2.173, 2.176, 2.182], "mean_distance_from_O_to_its_3_nearest_Si_Å": [1.741, 1.745, 1.746]}}}, "run_times": ["HSE06 relaxation and search for lower states of the perfect supercell, in the DFT code (160 atoms): 21 s on one H100.", "HSE06 relaxation and search for lower states, in the DFT code (161 atoms): 32 s on one H100.", "HSE06 relaxations and searches for lower states under strain of the perfect supercell, in the DFT code, 4 runs (160 atoms): 33 to 60 s each on one H200.", "HSE06 relaxations and searches for lower states under strain, in the DFT code (161 atoms): 138 s on one H100.", "DD-r²SCAN relaxation and search for lower states of the perfect supercell, in the DFT code (160 atoms): 26 s on one H100.", "DD-r²SCAN relaxation and search for lower states, in the DFT code (161 atoms): 29 s on one H100.", "r²SCAN relaxation and search for lower states of the perfect supercell, in the DFT code (160 atoms): 89 s on 8 vCPUs (AMD EPYC).", "r²SCAN relaxation and search for lower states, in the DFT code (161 atoms): 141 s on 8 vCPUs (AMD EPYC 9755).", "r²SCAN relaxation and search for lower states of the perfect supercell, in the DFT code (320 atoms): 162 s on 16 vCPUs (AMD EPYC).", "r²SCAN relaxation and search for lower states, in the DFT code (321 atoms): 283 s on 16 vCPUs (Intel Xeon 6975P-C)."]}